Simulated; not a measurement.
{"film": "amorphous In–Ga–Zn oxide (In:Ga:Zn = 1:1:2)", "defect": "one added O", "series": "Added O atoms in amorphous In–Ga–Zn oxide (In:Ga:Zn = 1:1:2), from site to site", "method": "Plane-wave PAW DFT in our DFT code, at the one k-point (¼, ¼, ¼) and at the film's own fixed lattice. r²SCAN found the structures, with the middle of a smooth cutoff at 330 eV in the searches and then at 540 eV. HSE06, DD-PBE0 and HISS are single points at those structures, at 510 eV. DD-PBE0 has 1/ε∞ = 0.28 of exact exchange, by the film's calculated ε∞, and HISS is a double range-separated hybrid. An even number of electrons was relaxed without spin, and then tested for a lower magnetic state in r²SCAN, but in the hybrids only at a peroxide's saddles with a narrow gap. \"HSE06, relaxed\" is no single point, but has each structure converged again in HSE06. At each charge DFT relaxed starting structures about the site. Where a first round of those gave a form of the wanted sort, with an even number of electrons, a learned potential proposed more. The lowest form of that sort was taken, which needn't be the lowest in the cell. Where hops were searched, it then settled, step by step, into any lower minimum that it reaches with its charge kept, either over less than 0.2 eV or, if that minimum is no hop away, by a way no higher than its lowest hop. The film wasn't annealed about it. At −2 the added O is an oxide ion like the rest, and is taken to be the one that is left over when all O are matched to the perfect film's sites by the least movement. At 0 two O are bonded, as a peroxide. The first starts lay within about 3.5 Å of the chosen O, and were followed wherever they relaxed to. The charge −1, which has one hole within 4.2 Å of the added O, was searched from their forms. A single hole counts as trapped if two atoms have at least 0.45 of its spin in r²SCAN, by Hirshfeld's moments. r²SCAN tends to spread a hole, and to distort the film too little about it. It may find none where a hybrid would, and the hybrids' single points may bind one too weakly. That, or a missed form, would make the correlation energy U too low. So a hole was also relaxed in HSE06 directly, with the metals pushed back from one O near the defect, and the spin set there. It began from r²SCAN's lowest minimum, or from the form with no hole, and r²SCAN's starts may include its result. In \"HSE06, relaxed\", levels and comparisons between sites take the lower of the two forms, unless that hole went over 4.2 Å away. Where it's over 0.1 eV the lower, those comparisons leave out the other methods' values that involve this charge, as a film's means always do. They leave out those values in every method where HSE06's hole didn't stay at the defect, and r²SCAN's lies over 0.2 eV above one that spread or went elsewhere. A hop moves the defect by over 1.5 Å, or changes which anions are bonded to each other. It keeps its charge all the way, and in r²SCAN has a barrier back of at least 0.15 eV. Ways on which the charge leaves for a band weren't aimed at, and don't count. An oxide ion often moves by pushing on the next, so any O within 3 Å of it may make that move. But where the spare's own place moves no more than 1.5 Å, it's called a rearrangement, and isn't ranked among the ion's hops. A peroxide's paths were searched without spin, so a lower one on which its two holes part would be missed. A hop's barrier is r²SCAN's highest saddle over the start, with no zero-point energy or correction for images. Where it has several, those within 0.1 eV of that one were tested too, and some lower ones, as where its prefactor is large. So was every saddle at which a peroxide's bond is over 1.6 Å long, or shared with a third O, as the hybrids raise those. Its rate adds the waiting time over any of them that lengthens the wait by a quarter or more in some method. An untested one may still be the slowest. A rate is along that one way, and counts no time in any minimum but the start. A hop's end may fall further. A single hop may be undone, so these aren't the activation energies of diffusion. Climbing-image nudged elastic bands (NEBs) ran towards the likeliest neighbouring minima. A saddle was sought at each hump, and any that converged was relaxed down both sides, until saddles, or NEBs with no hump, joined the two ends, or a few rounds had run. The lowest hops found are given, with each sort of end in turn. Rates are from harmonic transition-state theory with quantum modes and no thermal expansion, times Skodje and Truhlar's tunnelling factor for a parabolic barrier. A prefactor is one saddle's rate divided by exp(−barrier/kT), so it includes the zero-point energy, which the barrier leaves out. Every method's rate has r²SCAN's prefactor, in which any other mode within 15 cm⁻¹ of zero counts as 15. The modes are the whole cell's, at the lower cutoff. Structures and charges are r²SCAN's. A way that was still unjoined after a few rounds of NEBs was dropped, unless those put it under every joined hop, in which case more were run. In, Ga and Zn count as bonded to O, F or N within 2.65, 2.35 and 2.5 Å, and to Cl within 0.35 more. Two anions are bonded within 2.1 Å, or 2.3 with Cl. A metal's count of O leaves out an added O₂. Its bond to O is broken or made if it passes that length by 0.15 Å on both sides.", "film's_making": "The film is modelled by 8 cubic, periodic and stoichiometric cells of 162 atoms, with no surface and no hydrogen of their own. A learned potential cooled each from a melt, at 30 K/ps from 1,900 to 700 K, at no pressure. Most compositions were cooled more slowly, but those like this one then tend to crystallise. r²SCAN relaxed the cells to zero pressure, though a cube keeps a shear stress of about 1 GPa, and aged them: it put a vacancy (neutral, and +2) or a proton at each O, or a hydride beside each metal atom, relaxed, undid that and relaxed again, and kept any form that was over 0.04 eV lower with no O–O or metal–metal bond. A wider search can still find lower ones. A sputtered or ALD film isn't made so, and its structure may differ.", "known_errors": "At 14 sites of seven such defects in two compositions, r²SCAN's search was repeated with about twice the starts and paths. Two, of F and Cl in an O's place, found lower starts and hadn't ended. Of the others' 14 lowest barriers, eight stayed within 0.05 eV, and six fell, by 3 to 23%, so a lower hop is often missed. Converged again in cells four times as large, in r²SCAN at the lower cutoff, 13 barriers moved by 0.06 eV (root mean square; 4% of their mean), and one of them by about 20%. Another, which moves 26 atoms, didn't converge there. At the same structures, 94 r²SCAN barriers, none of them O₂'s, differed in VASP by 0.05 eV (root mean square; 4% of their mean), and the oxide ion's by 9%. Against the RPA at the same structures, 131 barriers of F, Cl, N₂ and the oxide ion differed by 8% in r²SCAN, 4% in HSE06, 5% in DD-PBE0 and 14% in HISS (root mean squares, over their mean of 1.3 eV). But 31 of a peroxide were on average 5% under the RPA's in r²SCAN, and 28% over it in HSE06, 33% in DD-PBE0 and 55% in HISS. These defects' prefactors weren't tested, and nor was the harmonic approximation.", "lab_check": "We know of no measured barrier or rate that is surely this defect's, so these values are unchecked.", "cell": {"atoms": "In18 Ga18 Zn36 O90", "side_Å": 12.73, "film's_density_g/cm³": 5.67}, "site": "cell 4, site 136, an O that was chosen at random, apart from its cell's others, though its defect then led to a lower form of the cell", "charges": [{"charge": "−2", "start": {"it_is": "an oxide ion", "its_anions": [{"atom": "O", "its_metals_(and_how_many_O_each_has)": "Ga at 1.84 Å (4 O), In at 2.09 Å (6 O), In at 2.20 Å (6 O)", "Bader_charge_e": -1.3}]}, "other_charges'_lowest_forms,_with_electrons_at_the_conduction_edge": {"0": {"away_Å": 2.1, "over_this_start,_with_that_move_but_no_barrier_eV": {"r²SCAN": 2.63, "HSE06": 3.09, "DD-PBE0": 3.98, "HISS": 4.16, "HSE06, relaxed": 3.14}}, "−1": {"away_Å": 0.4, "over_this_start,_with_that_move_but_no_barrier_eV": {"HSE06, relaxed": 1.88}}}, "search": "22 relaxations at neighbouring places, 18 NEBs and 21 saddles, some of which may be the same", "hops": [{"hop": "the spare oxide ion moves on", "the_spare's_place_moves,_whichever_O_takes_it,_by_Å": 5.88, "saddles_on_the_way": 4, "film's_change": {"furthest_move": "O by 1.86 Å", "move_over_0.5_Å": "8 O, 1 In and 2 Zn", "bonds_broken": "3 In–O, 1 Ga–O and 2 Zn–O", "bonds_made": "3 Ga–O and 4 Zn–O"}, "saddle": {"its_unstable_mode_moves_most": "O", "moving_O's_metals": "Zn at 1.88 Å (3 O), Zn at 1.98 Å (4 O), In at 2.35 Å (6 O)", "atoms_within_3.5_Å_of_the_moving_O_xyz": "O 0.00 0.00 0.00; Zn 0.45 -0.95 -1.56; Zn -0.01 -1.18 1.59; In -0.44 2.29 0.33; Ga 2.44 0.77 0.37; O 1.38 1.89 1.32; O -0.42 -0.02 -2.95; O 2.12 1.73 -1.26; In -2.27 0.48 -1.93; O -1.23 2.34 -1.61; O -1.16 1.91 2.23; O 1.48 -2.55 1.36; O 0.49 -0.31 3.21; O 1.67 -2.34 -1.61; O -1.19 -2.70 1.57; O -3.15 -0.49 1.25; O 3.34 -0.75 -0.17; Zn 0.36 1.86 -2.86", "imaginary_wavenumber_cm⁻¹": 132}, "end": {"it_is": "an oxide ion", "its_anions": [{"atom": "O", "its_metals_(and_how_many_O_each_has)": "Ga at 1.82 Å (4 O), Zn at 1.88 Å (4 O), Zn at 2.08 Å (5 O), Zn at 2.33 Å (5 O)", "Bader_charge_e": -1.29}]}, "end_over_the_start_eV": {"r²SCAN": 0.14, "HSE06": 0.24, "DD-PBE0": 0.28, "HISS": 0.48, "HSE06, relaxed": 0.22}, "barrier_eV": {"r²SCAN": 0.52, "HSE06": 0.5, "DD-PBE0": 0.5, "HSE06, relaxed": 0.5}, "barrier's_range_across_methods": {"eV": 0.02, "percent_of_their_mean": 3}, "zero-point_change_eV": 0.01, "other_saddles_that_slow_it": [{"over_r²SCAN's_highest_eV": {"r²SCAN": -0.07, "HSE06": 0.0, "DD-PBE0": 0.02, "HISS": 0.11}, "imaginary_wavenumber_cm⁻¹": 73, "zero-point_change_eV": -0.05, "prefactor_THz": {"100 °C": 180.0, "250 °C": 160.0, "400 °C": 150.0}}, {"over_r²SCAN's_highest_eV": {"r²SCAN": -0.08, "HSE06": -0.01, "DD-PBE0": 0.01, "HISS": 0.14}, "imaginary_wavenumber_cm⁻¹": 75, "zero-point_change_eV": -0.04, "prefactor_THz": {"100 °C": 53.0, "250 °C": 49.0, "400 °C": 47.0}}], "rates": {"100 °C": {"prefactor_THz": 6.5, "log10_of_the_rate_per_second": {"r²SCAN": 5.8, "HSE06": 6.0, "DD-PBE0": 5.9, "HISS": 4.9, "HSE06, relaxed": 6.0}, "range_in_decades": 1.1}, "250 °C": {"prefactor_THz": 7.3, "log10_of_the_rate_per_second": {"r²SCAN": 7.9, "HSE06": 8.0, "DD-PBE0": 7.9, "HISS": 7.3, "HSE06, relaxed": 8.0}, "range_in_decades": 0.7}, "400 °C": {"prefactor_THz": 7.7, "log10_of_the_rate_per_second": {"r²SCAN": 9.0, "HSE06": 9.1, "DD-PBE0": 9.0, "HISS": 8.6, "HSE06, relaxed": 9.1}, "range_in_decades": 0.5}}, "notes": ["Its rates count the other saddles given too, while the barrier and the prefactor beside them are those of r²SCAN's highest alone. A height over it is from single points at both saddles, as the search left them, with spin tested only at a narrow gap. Relaxed HSE06 takes HSE06's."]}, {"hop": "the spare oxide ion moves on", "the_spare's_place_moves,_whichever_O_takes_it,_by_Å": 1.55, "saddles_on_the_way": 3, "film's_change": {"furthest_move": "O by 1.55 Å", "move_over_0.5_Å": "7 O and 3 Zn", "bonds_broken": "1 Ga–O and 5 Zn–O", "bonds_made": "4 Ga–O and 6 Zn–O"}, "saddle": {"its_unstable_mode_moves_most": "O", "moving_O's_metals": "In at 2.08 Å (6 O), In at 2.15 Å (6 O)", "atoms_within_3.5_Å_of_the_moving_O_xyz": "O 0.00 0.00 0.00; In 0.40 -0.14 -2.03; In 1.69 -1.04 0.82; Ga 0.07 1.68 1.81; O 0.52 0.01 2.51; Ga -1.81 -1.87 -0.46; O 2.01 -1.33 -1.31; O -1.31 1.47 -1.97; Zn -0.06 2.60 -1.03; O -0.60 -2.11 -1.95; O 1.07 2.70 0.59; Zn 2.53 1.58 -0.37; O -1.75 1.98 1.43; O -1.54 -2.26 1.31; Zn -1.03 -1.19 2.75; O 1.57 1.82 -2.10; O 3.20 0.38 0.85; O -3.27 -0.79 -0.82; O 1.34 -3.13 0.75", "imaginary_wavenumber_cm⁻¹": 132}, "end": {"it_is": "an oxide ion", "its_anions": [{"atom": "O", "its_metals_(and_how_many_O_each_has)": "Ga at 2.03 Å (5 O), In at 2.09 Å (6 O), Zn at 2.19 Å (5 O), In at 2.20 Å (6 O)", "Bader_charge_e": -1.31}]}, "end_over_the_start_eV": {"r²SCAN": 0.92, "HSE06": 1.03, "DD-PBE0": 1.08, "HISS": 1.34, "HSE06, relaxed": 1.03}, "barrier_eV": {"r²SCAN": 1.11, "HSE06": 1.22, "DD-PBE0": 1.27, "HISS": 1.5, "HSE06, relaxed": 1.22}, "barrier's_range_across_methods": {"eV": 0.38, "percent_of_their_mean": 30}, "zero-point_change_eV": -0.07, "other_saddles_that_slow_it": [{"over_r²SCAN's_highest_eV": {"r²SCAN": -0.11, "HSE06": -0.12, "DD-PBE0": -0.13, "HISS": -0.12}, "imaginary_wavenumber_cm⁻¹": 108, "zero-point_change_eV": -0.06, "prefactor_THz": {"100 °C": 59.0, "250 °C": 46.0, "400 °C": 41.0}}, {"over_r²SCAN's_highest_eV": {"r²SCAN": -0.14, "HSE06": -0.14, "DD-PBE0": -0.14, "HISS": -0.11}, "imaginary_wavenumber_cm⁻¹": 109, "zero-point_change_eV": -0.08, "prefactor_THz": {"100 °C": 50.0, "250 °C": 36.0, "400 °C": 31.0}}], "rates": {"100 °C": {"prefactor_THz": 140.0, "log10_of_the_rate_per_second": {"r²SCAN": -0.9, "HSE06": -2.4, "DD-PBE0": -3.1, "HISS": -6.1, "HSE06, relaxed": -2.4}, "range_in_decades": 5.2}, "250 °C": {"prefactor_THz": 100.0, "log10_of_the_rate_per_second": {"r²SCAN": 3.2, "HSE06": 2.1, "DD-PBE0": 1.7, "HISS": -0.6, "HSE06, relaxed": 2.1}, "range_in_decades": 3.7}, "400 °C": {"prefactor_THz": 93.0, "log10_of_the_rate_per_second": {"r²SCAN": 5.4, "HSE06": 4.6, "DD-PBE0": 4.3, "HISS": 2.5, "HSE06, relaxed": 4.6}, "range_in_decades": 2.9}}, "notes": ["Its rates count the other saddles given too, while the barrier and the prefactor beside them are those of r²SCAN's highest alone. A height over it is from single points at both saddles, as the search left them, with spin tested only at a narrow gap. Relaxed HSE06 takes HSE06's."]}], "barriers_of_the_other_hops_that_were_found,_in_r²SCAN_at_the_lower_cutoff_eV": [1.74, 1.82, 2.1, 2.53]}, {"charge": "0", "start": {"it_is": "a peroxide ion", "bonds": ["O–O at 1.496 Å"], "its_anions": [{"atom": "O", "its_metals_(and_how_many_O_each_has)": "Ga at 1.92 Å (4 O), Zn at 2.07 Å (4 O), In at 2.59 Å (6 O)", "Bader_charge_e": -0.78}, {"atom": "O", "its_metals_(and_how_many_O_each_has)": "In at 2.18 Å (6 O)", "Bader_charge_e": -0.68}]}, "other_charges'_lowest_forms,_with_electrons_at_the_conduction_edge": {"−1": {"away_Å": 2.3, "over_this_start,_with_that_move_but_no_barrier_eV": {"HSE06, relaxed": -1.26}}, "−2": {"away_Å": 2.1, "over_this_start,_with_that_move_but_no_barrier_eV": {"r²SCAN": -2.63, "HSE06": -3.09, "DD-PBE0": -3.98, "HISS": -4.16, "HSE06, relaxed": -3.14}}}, "search": "36 relaxations at neighbouring places, 23 NEBs and 26 saddles, some of which may be the same", "hops": [{"hop": "the O–O bond passes to another pair of O", "saddles_on_the_way": 1, "film's_change": {"furthest_move": "O by 1.52 Å", "move_over_0.5_Å": "2 O and 2 In", "bonds_broken": "2 In–O", "bonds_made": "3 In–O"}, "saddle": {"its_unstable_mode_moves_most": "O", "bonds": ["O–O at 2.026 Å"], "its_anions": [{"atom": "O", "its_metals_(and_how_many_O_each_has)": "Ga at 2.03 Å (5 O), In at 2.10 Å (6 O), In at 2.30 Å (6 O)", "Bader_charge_e": -1.03}, {"atom": "O", "its_metals_(and_how_many_O_each_has)": "In at 2.13 Å (6 O), Zn at 2.33 Å (5 O), In at 2.34 Å (6 O)", "Bader_charge_e": -0.72}], "moving_O's_metals": "In at 2.13 Å (6 O), Zn at 2.33 Å (5 O), In at 2.34 Å (6 O)", "atoms_within_3.5_Å_of_the_moving_O_xyz": "O 0.00 0.00 0.00; O 1.08 -0.77 -1.53; In 1.76 -1.01 0.64; O -0.52 0.45 2.02; Zn 1.40 1.81 -0.42; In -0.65 0.19 -2.24; O 2.64 0.85 0.63; O 0.65 -2.81 0.53; Ga -0.94 2.25 1.78; O -1.56 -1.74 -1.98; O 0.50 2.11 -2.20; O 0.03 3.06 0.44; Zn -2.01 -0.80 2.45; O -2.45 -1.99 1.08; Zn -0.42 -3.14 -1.13; O -2.27 1.61 -1.99; Zn -1.06 3.01 -1.25; Ga -2.93 -1.72 -0.66", "imaginary_wavenumber_cm⁻¹": 299}, "end": {"it_is": "a peroxide ion", "bonds": ["O–O at 1.528 Å"], "its_anions": [{"atom": "O", "its_metals_(and_how_many_O_each_has)": "Ga at 2.07 Å (5 O), In at 2.15 Å (7 O)", "Bader_charge_e": -0.72}, {"atom": "O", "its_metals_(and_how_many_O_each_has)": "In at 2.10 Å (5 O), In at 2.21 Å (7 O), Zn at 2.25 Å (5 O)", "Bader_charge_e": -0.75}]}, "end_over_the_start_eV": {"r²SCAN": 0.12, "HSE06": 0.14, "DD-PBE0": 0.14, "HISS": 0.12, "HSE06, relaxed": 0.13}, "barrier_eV": {"r²SCAN": 1.02, "HSE06": 1.51, "DD-PBE0": 1.58, "HSE06, relaxed": 1.5}, "barrier's_range_across_methods": {"eV": 0.82, "percent_of_their_mean": 55}, "zero-point_change_eV": -0.07, "rates": {"100 °C": {"prefactor_THz": 25.0, "log10_of_the_rate_per_second": {"r²SCAN": -0.3, "HSE06": -7.0, "DD-PBE0": -8.0, "HISS": -11.4, "HSE06, relaxed": -6.9}, "range_in_decades": 11.0}, "250 °C": {"prefactor_THz": 18.0, "log10_of_the_rate_per_second": {"r²SCAN": 3.4, "HSE06": -1.3, "DD-PBE0": -2.0, "HISS": -4.4, "HSE06, relaxed": -1.2}, "range_in_decades": 7.9}, "400 °C": {"prefactor_THz": 15.0, "log10_of_the_rate_per_second": {"r²SCAN": 5.6, "HSE06": 1.9, "DD-PBE0": 1.3, "HISS": -0.5, "HSE06, relaxed": 1.9}, "range_in_decades": 6.1}}, "notes": ["At the saddle, in HSE06, DD-PBE0 and HISS, it's at least partly spin-polarised, though the structure was found without spin."]}], "barriers_of_the_other_hops_that_were_found,_in_r²SCAN_at_the_lower_cutoff_eV": [1.32, 1.46, 1.53, 1.61, 1.74, 1.93], "notes": ["In r²SCAN, HSE06, DD-PBE0, HISS and relaxed HSE06, another charge's lowest form lies under the top of every hop that was found, so it may sooner change its charge in a film that has free electrons. Doing so in place may take more."]}], "note_on_the_runs": "A run of rough relaxations has up to four, with the time of all and the steps of the longest.", "run_times": ["rough r²SCAN relaxations of a search, in our DFT code, 15 runs (163 atoms): 366 to 2,401 s each on 4 vCPUs (AMD EPYC, Intel Xeon).", "rough r²SCAN bands, with their saddles and descents, in our DFT code, 41 runs (163 atoms): 199 to 4,150 s each on 4 vCPUs (AMD EPYC, Intel Xeon).", "r²SCAN saddle search and single point, in our DFT code, 3 runs (163 atoms): 539 to 1,313 s each on 8 vCPUs (Intel Xeon).", "single points in HSE06, DD-PBE0, HISS, with the search for lower states, in our DFT code, 3 runs (163 atoms): 44 to 55 s each on one H100.", "HSE06 saddle search and single point, in our DFT code, 2 runs (163 atoms): 752 to 866 s each on 16 vCPUs (AMD EPYC).", "r²SCAN relaxation and single point, in our DFT code, 3 runs (163 atoms): 193 to 576 s each on 8 vCPUs (AMD EPYC, Intel Xeon).", "single points in HSE06, DD-PBE0, HISS, with the search for lower states, in our DFT code, 2 runs (163 atoms): 602 to 791 s each on 16 vCPUs (AMD EPYC).", "HSE06 relaxation and single point, in our DFT code (163 atoms): 426 s on 16 vCPUs (AMD EPYC).", "the whole cell's rough r²SCAN force constants, by finite differences, in our DFT code, 9 runs (163 atoms): 179 to 221 s each on one H100.", "HSE06 saddle search and single point, in our DFT code (163 atoms): 31 s on one H100.", "HSE06 relaxation and single point, in our DFT code, 2 runs (163 atoms): 22 s each on one H100.", "single points in HSE06, DD-PBE0, HISS, with the search for lower states, in our DFT code (163 atoms): 7,399 s on 32 vCPUs (AMD EPYC).", "single points in r²SCAN, HSE06, DD-PBE0, HISS, with the search for lower states, in our DFT code, 6 runs (163 atoms): 39 to 66 s each on one H100."]}